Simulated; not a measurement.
{"material": "amorphous Al₆₃Si₂₈Y₉ oxide", "family": "silicate, aluminate and oxynitride glasses", "design": {"Al": 63, "Mg": 0, "Sr": 0, "La": 0, "Y": 9, "Sc": 0, "Ta": 0, "Ti": 0, "nitrogen": 0}, "nominal_atomic_percent": {"Al": 23.86, "Si": 10.61, "Y": 3.41, "O": 62.12}, "method": "One small cell of this glass, which a learned potential quenched from the melt. r²SCAN in the DFT code relaxed the atoms without spin, in a cell whose volume the potential had set, and HSE06 was run on the result. A gap lies between a cell's highest filled and lowest empty levels at Γ, so tail and defect states count. The formation energy is from the elements' crystals and O₂ and N₂ molecules, with no correction. The quench is many orders of magnitude faster than any real melt's, and the glass has no hydrogen or pores, so a deposited film may be denser or lighter. This composition may crystallise or unmix when it is really melted.", "check_against_measurements": "None of these values has been checked against measurements.", "atoms_in_the_cell": {"Al": 19, "O": 49, "Si": 8, "Y": 3}, "shows_crystalline_order": false, "formation_energy_ev_per_atom": -3.147, "r2scan_gap_ev": 4.521, "hse06_gap_ev": 5.637, "relaxation": {"converged": true, "steps": 5, "energy_change_ev": -0.058, "largest_force_left_ev_per_angstrom": 0.049}, "structure_from_the_learned_potential": {"cubic_cell_side_angstrom": 9.98, "positions_angstrom": {"Al": [[5.526, 7.553, 2.505], [0.404, 4.673, 5.317], [7.549, 5.086, 6.888], [4.284, 4.768, 6.741], [4.478, 5.098, 3.646], [4.126, 2.963, 8.852], [6.682, 2.227, 7.762], [8.176, 2.873, 5.195], [5.009, 2.403, 5.672], [6.499, 3.115, 2.368], [5.164, 7.175, 5.824], [0.811, 1.614, 4.971], [0.88, 7.786, 3.935], [2.059, 9.67, 1.505], [4.564, 6.192, 9.631], [7.516, 4.45, 9.843], [1.837, 6.644, 6.297], [6.052, 9.776, 5.528], [7.937, 8.051, 7.515]], "O": [[3.566, 6.322, 6.186], [7.587, 3.877, 8.22], [9.954, 0.778, 3.693], [7.98, 1.192, 8.464], [6.564, 8.223, 6.386], [1.933, 6.033, 0.527], [5.561, 4.517, 2.441], [7.489, 8.276, 9.3], [5.788, 0.976, 6.771], [0.39, 3.343, 0.053], [5.513, 1.725, 1.906], [0.612, 3.234, 4.319], [6.692, 3.035, 6.084], [1.919, 7.979, 2.447], [9.322, 8.33, 3.445], [7.083, 7.422, 1.773], [1.645, 7.3, 7.977], [7.794, 2.788, 3.523], [2.332, 0.937, 5.394], [8.676, 5.825, 0.244], [8.25, 0.426, 1.916], [0.805, 6.265, 4.767], [5.657, 2.198, 9.218], [0.63, 1.257, 8.331], [2.918, 9.513, 7.484], [4.384, 8.902, 5.425], [2.886, 5.56, 3.043], [4.12, 2.991, 7.104], [8.668, 4.513, 5.622], [9.169, 9.246, 7.173], [9.334, 1.744, 6.148], [7.441, 9.952, 4.449], [3.099, 0.581, 2.559], [5.346, 9.276, 2.405], [0.925, 0.994, 0.994], [4.067, 4.766, 8.743], [5.249, 6.738, 4.041], [1.252, 4.95, 6.847], [8.532, 6.408, 7.54], [1.843, 8.347, 5.353], [2.417, 8.942, 0.014], [2.783, 2.234, 9.574], [7.649, 3.172, 1.006], [5.894, 5.65, 6.622], [4.242, 6.909, 1.337], [4.406, 4.0, 4.988], [4.227, 7.573, 8.659], [5.019, 1.179, 4.371], [6.316, 5.854, 9.796]], "Si": [[4.661, 0.699, 2.851], [1.221, 1.976, 9.664], [8.631, 9.772, 3.397], [2.654, 6.57, 1.833], [9.282, 0.803, 7.56], [7.482, 6.972, 0.307], [2.905, 9.498, 5.885], [2.797, 8.329, 8.581]], "Y": [[6.754, 0.514, 0.381], [9.532, 2.437, 2.106], [0.567, 5.46, 8.938]]}}, "structure_relaxed_by_dft": {"cubic_cell_side_angstrom": 9.98, "positions_angstrom": {"Al": [[5.552, 7.543, 2.508], [0.401, 4.668, 5.33], [7.547, 5.092, 6.883], [4.286, 4.758, 6.735], [4.468, 5.095, 3.646], [4.113, 2.961, 8.856], [6.667, 2.231, 7.759], [8.16, 2.871, 5.199], [4.992, 2.391, 5.672], [6.499, 3.129, 2.369], [5.164, 7.161, 5.823], [0.818, 1.632, 4.974], [0.878, 7.78, 3.941], [2.063, 9.679, 1.506], [4.556, 6.182, 9.638], [7.515, 4.449, 9.834], [1.836, 6.639, 6.298], [6.034, 9.778, 5.533], [7.934, 8.041, 7.487]], "O": [[3.564, 6.314, 6.174], [7.58, 3.883, 8.212], [9.948, 0.792, 3.704], [7.968, 1.191, 8.456], [6.548, 8.226, 6.376], [1.956, 6.044, 0.542], [5.515, 4.499, 2.42], [7.491, 8.276, 9.276], [5.753, 0.97, 6.78], [0.387, 3.329, 0.046], [5.539, 1.713, 1.9], [0.625, 3.244, 4.307], [6.682, 3.021, 6.089], [1.927, 7.997, 2.456], [9.322, 8.333, 3.434], [7.098, 7.432, 1.746], [1.656, 7.288, 7.986], [7.793, 2.802, 3.526], [2.338, 0.948, 5.407], [8.681, 5.835, 0.227], [8.248, 0.435, 1.923], [0.808, 6.259, 4.775], [5.655, 2.209, 9.226], [0.636, 1.233, 8.338], [2.926, 9.504, 7.485], [4.368, 8.904, 5.396], [2.873, 5.576, 3.06], [4.12, 2.993, 7.107], [8.667, 4.502, 5.624], [9.161, 9.248, 7.155], [9.339, 1.748, 6.15], [7.442, 9.953, 4.465], [3.119, 0.6, 2.534], [5.361, 9.271, 2.385], [0.918, 0.997, 1.01], [4.055, 4.764, 8.751], [5.266, 6.722, 4.038], [1.256, 4.945, 6.856], [8.54, 6.408, 7.526], [1.818, 8.355, 5.371], [2.425, 8.955, 0.013], [2.776, 2.22, 9.586], [7.657, 3.188, 1.021], [5.89, 5.645, 6.628], [4.264, 6.901, 1.351], [4.399, 3.99, 4.985], [4.237, 7.579, 8.681], [5.026, 1.175, 4.362], [6.315, 5.85, 9.79]], "Si": [[4.681, 0.696, 2.842], [1.218, 1.963, 9.674], [8.632, 9.784, 3.406], [2.677, 6.588, 1.843], [9.274, 0.801, 7.559], [7.478, 6.972, 0.282], [2.898, 9.493, 5.88], [2.803, 8.324, 8.586]], "Y": [[6.747, 0.5, 0.388], [9.536, 2.465, 2.123], [0.599, 5.469, 8.95]]}}, "run_times": ["a learned potential's quench at 7 K/ps in LAMMPS, 4 melts to a run, 4 runs (399 to 401 atoms): 4,244 to 5,227 s each on 4 vCPUs (AMD EPYC).", "a learned potential's quench of 6 small cells in LAMMPS (79 atoms): 235 s on 4 vCPUs (AMD EPYC).", "r²SCAN relaxation, 6 runs (79 to 82 atoms): 13 to 37 s each on 16 vCPUs (AMD EPYC, Intel Xeon).", "r²SCAN single point, 6 runs (79 to 82 atoms): 8 to 15 s each on 16 vCPUs (AMD EPYC, Intel Xeon).", "HSE06 single point, 6 runs (79 to 82 atoms): 13 to 24 s each on 16 vCPUs (AMD EPYC, Intel Xeon)."]}